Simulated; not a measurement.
{"formula": "Gd5As2O10Cl", "space_group": "C2/m", "property": "band gap", "method": {"name": "HSE06, without phonons or spin–orbit coupling", "program": "dft", "known_error": "In our tests on crystals other than halides to which it gave 4 to 6 eV, HSE06 missed 14 measured band gaps by 0.4 eV on average, nearly always too narrow, and 28 edges of absorption by as much, either way."}, "notes": ["Whether the gap is direct is judged in the zone of the magnetic cell, which is twice as large as the crystal's primitive cell and folds its bands.", "HSE06 with spin–orbit coupling isn't set up here for magnets.", "The remaining notes are on the crystal's structure and ground state.", "r²SCAN can choose the wrong magnetic order, or give one to a crystal that really has none."], "structure": {"cell": {"a": 12.155, "b": 5.581, "c": 8.83, "beta": 115.82}, "sites": [["Gd", "2a", 0, 0, 0], ["Gd", "4i", 0.2551, 0, 0.8749], ["Gd", "4i", 0.4991, 0, 0.2916], ["As", "4i", 0.2147, 0, 0.3935], ["O", "4i", 0.3624, 0, 0.4032], ["O", "8j", 0.1202, 0.2532, 0.9135], ["O", "8j", 0.1413, 0.2363, 0.2443], ["Cl", "2c", 0, 0, 0.5]], "relaxed_in": "r²SCAN", "starting_structure": "a guess, made by putting other elements into another crystal's structure, and relaxing or resizing it with learned potentials"}, "values": {"band_gap_eV": 4.48, "gap_type": "direct", "least_direct_gap_eV": 4.48, "band_gap_with_spin_orbit_eV": null}, "ground_state": {"method": "r²SCAN", "program": "dft", "energy_above_hull_meV_per_atom": 0, "band_gap_eV": 3.62, "magnetic_order": "antiferromagnetic"}, "run_times": {"this_property": ["HSE06 single point with band energies (36 atoms, 15 k-points, bands at 6 k-points, spin-polarised): 82 s on 32 vCPUs (Intel Xeon)."]}}